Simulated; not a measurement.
{"property": "ideal tensile strength", "host": "ScN", "host_structure": "rock-salt", "load": "tension along [1 0 0]", "series": ["Ideal strengths of rock-salt ScN", "The ideal strength of rock-salt crystals in tension along [1 0 0]"], "definition": "The crystal is stretched along [1 0 0], which is z, with its atoms and the other five stresses relaxed. The x axis is along [0 1 0]. The ideal strength is the first peak of the true stress against the engineering strain, along a path that keeps the cell's periodicity and the symmetry that the load leaves. It is an upper bound for a crystal with no defects, and real ones usually fail far below it.", "method": "r²SCAN, PBEsol and RPBE each relaxed the crystal and followed its own path, in VASP 6.6.1 (a patched build), in a cell of 2 atoms with 864 k-points and Gaussian smearing of 0.07 eV. All values are from plane waves to 600 eV and the PAW datasets Sc_sv_GW and N_GW_new. Stresses were corrected for the basis's Pulay stress. An optimiser of ours relaxed whatever the load's symmetry leaves free, until what was left should change the stress by about 1% or 0.02 GPa, though a point, even the peak, can be some 6% high where the crystal is about to give way. The highest point was then nudged, within that symmetry, and relaxed again more tightly. A fall of under 2% or 0.03 GPa isn't counted as a peak. The peak is the highest calculated point, so its strain can be off by half a step, and its stress can be about 2% low. HSE06 is a single point at r²SCAN's peak, on 216 k-points. Its stress is the slope of its energy along that path, with r²SCAN's change to the finer mesh added, so it only estimates its own peak. The runs had no spin. r²SCAN's path was tested near its highest stress, and further back if it was unstable there. The test took the phonons by finite displacements (Phonopy), at the 16 wavevectors of a supercell of 32 atoms with 27 k-points, and long waves in every direction from the elastic constants under that stress. It misses instabilities at other wavevectors, and any that has healed by that strain. Wavevectors are in the conventional cell's reciprocal vectors. A long wave's stiffness isn't given where a phonon at Γ is imaginary. Gaps are those on the k-mesh. There is no spin–orbit coupling, zero-point motion or temperature.", "known_errors": "On the cases calculated so far, the main method missed its check against published measurements, most of them taken from abstracts or at second hand: the limit in tension should be at least the strength of the best whiskers, nanowires and sheets, and was 2.4 times that at the median of 31 axes. But it was over 10% below in 5, mostly fcc metals along [1 1 0], whose measurements are themselves doubtful. Over all, the order was right in 84% of the pairs whose measurements differ by over 30%. In a sample of cases, a finer k-mesh with less smearing moved most peaks by under 1%, but several metals' by up to 7%. Where a curve pauses, the mesh can also decide whether that pause counts as the first peak, and so change the value severalfold. Single points in a second code, our DFT code, on the same structures gave most peak stresses within 2%, and all over 1 GPa within 6%. Where PBEsol's peak was estimated in the same way as HSE06's, as a test, it missed that functional's own by 1% at the median, but by over 10% in a few cases.", "peak_stress_GPa": {"r2SCAN": 24.1, "PBEsol": 24.7, "RPBE": 19.3, "HSE06": 23.4}, "agreement": "The methods span 5.4 GPa, or 24% of their mean size.", "strain_at_the_peak_percent": {"r2SCAN": 20.0, "PBEsol": 20.0, "RPBE": 17.5}, "how_the_path_ends": {"r2SCAN, PBEsol and RPBE": "The stress passes through a smooth peak."}, "earlier_instability": "In r²SCAN the path becomes unstable at about 4.6% strain and 12.9 GPa, which is 54% of its highest stress, by a soft phonon at q = (0, 1, 0). Beyond that the crystal would leave this path. It may fail there, or turn into a less symmetric form that carries more, which wasn't followed.", "peak_stress_over_modulus_under_this_load_r2SCAN": 0.065, "unstrained_crystal": {"space_group": "Fm-3m (225)", "conventional_cell_to_which_the_indices_refer": {"r2SCAN": {"a_ang": 4.497}, "PBEsol": {"a_ang": 4.467}, "RPBE": {"a_ang": 4.544}}, "modulus_under_this_load_from_the_elastic_constants_r2SCAN_GPa": 369, "the_same_from_a_parabola_through_the_path's_first_three_points_r2SCAN_GPa": 367, "structure_r2SCAN": {"cell_ang": [[2.249, 2.249, 0.0], [0.0, 2.249, 2.249], [2.249, 0.0, 2.249]], "atoms_ang": ["Sc 0.000 0.000 0.000", "N 2.249 2.249 2.249"]}}, "path_r2SCAN": {"columns": ["strain_percent", "stress_GPa", "energy_meV_per_atom", "volume_change_percent", "strain_along_x_percent", "strain_along_y_percent", "the_Sc–N_bond_that_stretches_most_ang", "gap_eV"], "rows": ["0.0 | 0.0 | 0.0 | 0.0 | 0.0 | 0.0 | 2.249 | 0.33", "1.0 | 3.47 | 1.2 | 0.6 | -0.2 | -0.2 | 2.271 | 0.32", "2.5 | 7.94 | 7.3 | 1.5 | -0.5 | -0.5 | 2.305 | 0.31", "5.0 | 13.7 | 26.4 | 3.0 | -0.9 | -0.9 | 2.361 | 0.3", "7.5 | 17.8 | 53.9 | 4.6 | -1.3 | -1.3 | 2.417 | 0.31", "10.0 | 20.6 | 87.1 | 6.3 | -1.7 | -1.7 | 2.473 | 0.34", "12.5 | 22.4 | 124.1 | 8.0 | -2.0 | -2.0 | 2.53 | 0.37", "15.0 | 23.5 | 163.2 | 9.8 | -2.3 | -2.3 | 2.586 | 0.41", "17.5 | 24.0 | 203.5 | 11.6 | -2.5 | -2.5 | 2.642 | 0.45", "20.0 | 24.1 | 244.1 | 13.5 | -2.8 | -2.8 | 2.698 | 0.5", "22.5 | 23.8 | 284.3 | 15.3 | -3.0 | -3.0 | 2.755 | 0.56", "25.0 | 23.3 | 323.7 | 17.3 | -3.1 | -3.1 | 2.811 | 0.61"]}, "tests_of_stability_r2SCAN": {"columns": ["strain_percent", "lowest_phonon", "stiffness_of_the_softest_long_wave_GPa"], "rows": ["2.5 | 4.82 THz at q = (0, 1, 0) | 131.9", "5.0 | 1.95i THz at q = (0, 1, 0) | 110.0", "10.0 | 6.33i THz at q = (0, 1, 0) | –", "15.0 | 8.38i THz at q = (0, 1, 0) | –"]}, "path_PBEsol_strain_percent_and_stress_GPa": "0.0 0.0; 1.0 3.61; 2.5 8.24; 5.0 14.2; 7.5 18.4; 10.0 21.3; 12.5 23.2; 15.0 24.2; 17.5 24.7; 20.0 24.7; 22.5 24.3; 25.0 23.8", "path_RPBE_strain_percent_and_stress_GPa": "0.0 -0.03; 1.0 2.88; 2.5 6.58; 5.0 11.3; 7.5 14.6; 10.0 16.9; 12.5 18.3; 15.0 19.0; 17.5 19.3; 20.0 19.3; 22.5 19.0; 25.0 18.5", "at_the_highest_stress_r2SCAN": {"space_group": "I4/mmm (139)", "stresses_xx_yy_zz_yz_xz_xy_GPa_tension_positive": [0.0, 0.0, 24.1, 0.0, 0.0, 0.0], "bonds_in_the_cell_with_their_lengths_unstrained_and_here_ang": ["2 Sc–N: 2.25 to 2.70", "4 Sc–N: 2.25 to 2.19"], "structure": {"cell_ang": [[2.187, 2.187, 0.0], [0.0, 2.187, 2.698], [2.187, 0.0, 2.698]], "atoms_ang": ["Sc 0.000 0.000 0.000", "N 2.187 2.187 2.698"]}}, "gaps_there_on_HSE06's_mesh_eV": {"HSE06": 1.2, "r2SCAN": 0.49}, "run_times": ["r²SCAN relaxation of the crystal, in VASP (2 atoms): 120 s on 16 vCPUs (Intel Xeon).", "r²SCAN relaxations along the path, in VASP (2 atoms): 339 s on 16 vCPUs (AMD EPYC).", "HSE06 single point at the peak, in VASP (2 atoms): 159 s on 32 vCPUs (Intel Xeon).", "r²SCAN single point at the peak, in VASP (2 atoms): 17 s on 16 vCPUs (AMD EPYC).", "r²SCAN phonons and stiffness of the unstrained crystal, in VASP (32 atoms): 415 s on 32 vCPUs (AMD EPYC).", "r²SCAN phonons and stiffness of the strained crystal, in VASP, 4 runs (32 atoms): 291 to 435 s each on 32 vCPUs (AMD EPYC, Intel Xeon).", "PBEsol relaxation of the crystal, in VASP (2 atoms): 17 s on 16 vCPUs (AMD EPYC).", "PBEsol relaxations along the path, in VASP (2 atoms): 121 s on 16 vCPUs (AMD EPYC).", "RPBE relaxation of the crystal, in VASP (2 atoms): 12 s on 16 vCPUs (Intel Xeon).", "RPBE relaxations along the path, in VASP (2 atoms): 117 s on 16 vCPUs (AMD EPYC)."]}